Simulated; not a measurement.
{"formula": "Ba4Rh3NbO12", "space_group": "R-3m", "property": "plasma frequency and Fermi velocity", "method": {"name": "r²SCAN", "program": "The DFT code and BoltzTraP2 26.3.1", "known_error": "In our tests on 28 metals, its plasma frequencies missed the measured ones by 13% in the median and were mostly too high, most of all in the magnets Fe and FeSn, at 1.7 and 2.6 times the measured."}, "notes": ["BoltzTraP2 interpolated the bands from 213 irreducible k-points. The sums over the Fermi surface are at 300 K, without spin–orbit coupling. The plasma frequency is Drude's, unscreened. All electrons are taken to have one mean free path λ, which isn't calculated. Correlations that make electrons heavier are left out."], "structure": {"cell": {"a": 5.776, "c": 28.353}, "sites": [["Ba", "6c", 0, 0, 0.2137], ["Ba", "6c", 0, 0, 0.3709], ["Rh", "3a", 0, 0, 0], ["Rh", "6c", 0, 0, 0.087], ["Nb", "3b", 0, 0, 0.5], ["O", "18h", 0.1584, 0.8416, 0.9565], ["O", "18h", 0.1636, 0.8364, 0.5398]], "relaxed_in": "r²SCAN", "starting_structure": "a guess, made by putting other elements into another crystal's structure, and relaxing or resizing it with learned potentials"}, "values": {"plasma_frequency_eV": 0.25, "rms_fermi_velocity_1e5_m_per_s": 0.87, "resistivity_times_mean_free_path_1e-16_ohm_m2": 753, "lowest_plasma_frequency_eV": 0.2, "highest_plasma_frequency_eV": 0.32, "resistivity_times_mean_free_path_along_best_axis_1e-16_ohm_m2": 529, "resistivity_times_mean_free_path_along_worst_axis_1e-16_ohm_m2": 956}, "ground_state": {"method": "r²SCAN", "program": "dft", "energy_above_hull_meV_per_atom": 0, "magnetic_order": "none"}, "notes_on_the_results": {"notes": ["The plasma frequency is 0.20 eV in the ab plane and 0.32 along c, with a root mean square of 0.25. On their own k-mesh, these sums have 0.042 states per eV and atom at the Fermi level.", "The resistivity times λ is 956 × 10⁻¹⁶ Ω m² in the ab plane and 529 along c, with a harmonic mean of 753.", "The remaining notes are on the crystal's structure and ground state.", "The ground state's Fermi level lies about 0.3 eV below a gap of about 1.6 eV, with 2 holes between them for every 20 atoms."]}, "run_times": {"this_property": ["r²SCAN single point with band energies, 5 runs (20 atoms, 196 k-points): from 9 s (bands at 35 k-points) to 36 s (bands at 320 k-points) on 16 vCPUs (AMD EPYC), summing to 1.9 min.", "BoltzTraP2, band interpolation and Boltzmann transport, 3 runs (20 atoms): from 2 s (4 bands, 35 irreducible k-points) to 2 s (5 bands, 213 irreducible k-points) on 4 vCPUs (AMD EPYC), summing to 6 s.", "Together these used 30 vCPU-minutes."]}}